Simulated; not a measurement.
{"series": "Thermal ALD from Co(acac)3 and Si2H6", "what_changes": "the film or its face", "about": "These values are gathered from the members' own records, and the series may have further members that aren't given here. A pair of members is compared in the methods that have both. The methods disagree on it if two put it in opposite orders, each by more than any stated margin, and it's otherwise too close to tell if one is within that margin. Signs are counted likewise. A percentage is null where the mean size is within the margin. Agreement between methods doesn't show that they're right.", "quantities": [{"quantity": "the lowest temperature at which one dose of the precursor by itself leaves a C atom a nm² in broken ligands, in K", "methods_and_checks": ["Our own mean-field simulations of thermal ALD on one face of the film, every 25 °C from 50 to 650 °C, with rate constants from plane-wave DFT: rev-vdW-DF2's structures and vibrations, and each functional's single points. Doses are 10 Pa of the precursor for 2 s and 100 Pa of each co-reactant for 10 s. optB88-vdW is close kin to rev-vdW-DF2, and RPBE has no dispersion, which can give a molecule a false barrier to landing. The model has only the film's own surface and buries free carbon only where a quantity says so, so it can miss the decomposition that ends a real window. It assumes that by-products never return, so that an uphill cycle can run, that a dose of Si or B limits itself, and that just one layer of a compound film can react in a cycle, and mixes freely. It also assumes that H and a co-reactant's own species don't crowd the precursor's, though in DFT's layers they do. Many windows rest on that, so a note gives rev-vdW-DF2's value with shared crowding where it differs. Each cycle has its own list of steps, whose choice can change a carbon-bearing precursor's growth hundreds of times, and decide whether there is any. A full layer can jam, since a step's products need their whole size in it, which can give a false lack of growth. Growth can be very sensitive to those sizes: making one residue 7% smaller cut one cycle's a hundredfold, and giving fragments that differ only in H their own sizes, in place of one, moved some onsets by over 200 K, in several functionals alike. Growth counts as the film's where it's near its composition, the precursor doesn't go on depositing with its residues, and no one foreign solid stays favoured, with over one atom a nm² of its foreign elements on the face, through all the doses (in unlimited growth, the precursor's) of the last cycle, or of most of the last ones where they swing. One usually is after some dose, so a real film may be impure. Growth doesn't count as self-limited where a longer dose of the precursor, or of a co-reactant with Al or Zn, was found to raise the deposit steeply, to several layers. All four functionals put every checked deposition from a halide, a carbonyl or RuO4 too far uphill, by about half of its enthalpy's mean size, so a lack of growth, or etching, may be false even where they agree. This model missed our pass mark against published processes (70% of each outcome right, and temperatures within 50 K, better than guessing their median and 75% in order). So did an earlier version, whose cases guided its changes. It ran at its own doses, on flat faces, and is fitted to no case, but wasn't built blind to any. Growth counted, self-limited or not, at any temperature that the paper tried, unless one foreign solid stayed favoured. The figures are rev-vdW-DF2's. Its new cases are too few for a pass. Of 6 processes that grew the metal, it grew it in 3, but all of those are just old cases with one more dose. In 6 that grew an oxide or a nitride, it grew no metal, but nothing else either. For 7 precursors, its temperatures of decomposition were a mean 219 K from the published ones (42% of the absolute temperature; +162 K with its sign), or 120 K (23%; +40 K) if their carbon can become graphite, against 85 K for guessing their median. Many of the published ones are only upper bounds, and one is disputed. On the old cases, which are no test of the changes, it grew the metal in 19 of the 24 that did (RPBE in 4, and rev-vdW-DF2 in 2 if every adsorbate crowds every other), and wrongly in 3 of the 11 that didn't. It was off by 78 K (16%; +58 K) in 18 lowest reported temperatures of growth, against 47 K for guessing, and by 267 K (50%; +255 K) in 8 of decomposition, or 126 K (24%; +37 K) with graphite, against 86 K. Temperatures outside 50 to 650 °C count as those ends, and without graphite 9 of the 15 precursors didn't decompose below 650 °C. Most of the processes that grew the metal burn the ligands of Ru, Rh or Ir, and none confirms the model's growth from a chloride, or of a silicide or an aluminide. The model also missed our pass mark on published processes for Co, Cu, Ni, Pt, W and four nitrides, with no silicide or aluminide among them. They were listed beforehand, but the model was then changed after runs on closely related cycles, and a few weren't calculated. In rev-vdW-DF2 it grew the metal in 13 of 15 that did (7 if every adsorbate crowds every other, and 4 in RPBE), though two of those were only a Cu precursor's own decomposition. The count stayed at 13 until more of nitrogen's steps were added, which made it 14, but that came after these results had been seen, so the gain is no test. It grew the metal in just 2 of 12 more that had been set aside as poorer tests. It grew a conducting nitride in 2 of 10 that did, and only from 450 °C. Of 28 that gave an oxide, another nitride or nothing, it wrongly grew the conductor in 11 (4 with that crowding), and nothing in 14. With O₂ or O₃ as the only co-reactant, all 12 processes of Co, Cu, Ni and W really gave oxides, but it gave the metal in 7. It was off by a mean 122 K (23% of the absolute temperature; +89 K with its sign) in 11 lowest reported temperatures of growth, most of all on the nitrides, against 79 K for guessing their median. In 11 temperatures of decomposition, many only bounds and none on Cu or Ni, it was off by 264 K (51%; +264 K), or 135 K (26%; +84 K) with graphite, against 66 K. Those figures count as 650 °C the 2 that didn't grow below that, and the 7 that didn't decompose (1 with graphite)."], "members": [{"member": "Co(0001)", "note": "None up to 923 K in RPBE. Perhaps lower in rev-vdW-DF2, r²SCAN+rVV10 and optB88-vdW. With no Hubbard U, rev-vdW-DF2 forms CoO from its elements with a static energy of -1.58 eV, 32% less in size than r²SCAN+rVV10's -2.33, so it may miss an oxide. As the precursor lands, a ligand already lets go of much of its hold on the metal, so its binding includes that, and its first barriers aren't those of the whole molecule. Whether a search finds such a form is partly chance, and can make similar precursors' binding differ by over 2 eV. The precursor's carbon has no sink in the model's main runs, so any that stays shuts the face, and limits the growth by assumption. A lack of deposition by the precursor alone, or a window's upper end, is therefore no sign that it's stable. In the other limit, if its carbon can also become graphite with no barrier, which may be too easy, the precursor alone first goes on depositing at 175 °C in rev-vdW-DF2. Only bare C atoms and chains become graphite, so any other fragments can jam the face, and delay that by over 100 K. Near or below the simulated amounts of C*, DFT's layers rebuild the face or react, so their saturation is unsure, and a real face may go on reacting.", "rev-vdW-DF2": 323.0, "r²SCAN+rVV10": 323.0, "optB88-vdW": 323.0}, {"member": "CoSi(100)", "note": "None up to 923 K in RPBE. Perhaps lower in rev-vdW-DF2, r²SCAN+rVV10 and optB88-vdW. The precursor's carbon has no sink in the model's main runs, so any that stays shuts the face, and limits the growth by assumption. A lack of deposition by the precursor alone, or a window's upper end, is therefore no sign that it's stable. In the other limit, if its carbon can also become graphite with no barrier, which may be too easy, the precursor alone first goes on depositing at 325 °C in rev-vdW-DF2. Only bare C atoms and chains become graphite, so any other fragments can jam the face, and delay that by over 100 K.", "rev-vdW-DF2": 323.0, "r²SCAN+rVV10": 323.0, "optB88-vdW": 323.0}, {"member": "CoSi₂(110)", "note": "None up to 923 K in RPBE. Perhaps lower in rev-vdW-DF2, r²SCAN+rVV10 and optB88-vdW. The precursor's carbon has no sink in the model's main runs, so any that stays shuts the face, and limits the growth by assumption. A lack of deposition by the precursor alone, or a window's upper end, is therefore no sign that it's stable. In the other limit, if its carbon can also become graphite with no barrier, which may be too easy, the precursor alone still stops up to 650 °C in rev-vdW-DF2. Other residues, or fragments that don't reach bare C, can still shut the face, so that is no sign of stability either.", "rev-vdW-DF2": 323.0, "r²SCAN+rVV10": 323.0, "optB88-vdW": 323.0}, {"member": "CoSi₂(111)", "note": "None up to 923 K in RPBE. Perhaps lower in rev-vdW-DF2, r²SCAN+rVV10 and optB88-vdW. Any metal from the precursor by itself grows at this compound face's rates, though it would soon cover the face, so such growth may be false. The precursor's carbon has no sink in the model's main runs, so any that stays shuts the face, and limits the growth by assumption. A lack of deposition by the precursor alone, or a window's upper end, is therefore no sign that it's stable. In the other limit, if its carbon can also become graphite with no barrier, which may be too easy, the precursor alone still stops up to 650 °C in rev-vdW-DF2. Other residues, or fragments that don't reach bare C, can still shut the face, so that is no sign of stability either.", "rev-vdW-DF2": 323.0, "r²SCAN+rVV10": 323.0, "optB88-vdW": 323.0}], "agreement": {"margin": 25.0, "all methods": {"on_each_member's_sign": {"agree": 4, "disagree": 0}, "on_each_pair's_order": {"agree": 0, "disagree": 0, "too_close_to_tell": 6}}, "r²SCAN+rVV10 against rev-vdW-DF2": {"on_each_member's_sign": {"agree": 4, "disagree": 0}, "on_each_pair's_order": {"agree": 0, "disagree": 0, "too_close_to_tell": 6}, "mean_difference": 0.0, "mean_absolute_difference_as_percent_of_the_mean_size": 0.0, "mean_absolute_difference_in_changes_between_members_as_percent_of_their_mean_size": null}, "optB88-vdW against rev-vdW-DF2": {"on_each_member's_sign": {"agree": 4, "disagree": 0}, "on_each_pair's_order": {"agree": 0, "disagree": 0, "too_close_to_tell": 6}, "mean_difference": 0.0, "mean_absolute_difference_as_percent_of_the_mean_size": 0.0, "mean_absolute_difference_in_changes_between_members_as_percent_of_their_mean_size": null}}}, {"quantity": "the lowest temperature at which the precursor by itself goes on depositing if its carbon can also become graphite with no barrier, in K", "methods_and_checks": ["Our own mean-field simulations of thermal ALD on one face of the film, every 25 °C from 50 to 650 °C, with rate constants from plane-wave DFT: rev-vdW-DF2's structures and vibrations, and each functional's single points. Doses are 10 Pa of the precursor for 2 s and 100 Pa of each co-reactant for 10 s. optB88-vdW is close kin to rev-vdW-DF2, and RPBE has no dispersion, which can give a molecule a false barrier to landing. The model has only the film's own surface and buries free carbon only where a quantity says so, so it can miss the decomposition that ends a real window. It assumes that by-products never return, so that an uphill cycle can run, that a dose of Si or B limits itself, and that just one layer of a compound film can react in a cycle, and mixes freely. It also assumes that H and a co-reactant's own species don't crowd the precursor's, though in DFT's layers they do. Many windows rest on that, so a note gives rev-vdW-DF2's value with shared crowding where it differs. Each cycle has its own list of steps, whose choice can change a carbon-bearing precursor's growth hundreds of times, and decide whether there is any. A full layer can jam, since a step's products need their whole size in it, which can give a false lack of growth. Growth can be very sensitive to those sizes: making one residue 7% smaller cut one cycle's a hundredfold, and giving fragments that differ only in H their own sizes, in place of one, moved some onsets by over 200 K, in several functionals alike. Growth counts as the film's where it's near its composition, the precursor doesn't go on depositing with its residues, and no one foreign solid stays favoured, with over one atom a nm² of its foreign elements on the face, through all the doses (in unlimited growth, the precursor's) of the last cycle, or of most of the last ones where they swing. One usually is after some dose, so a real film may be impure. Growth doesn't count as self-limited where a longer dose of the precursor, or of a co-reactant with Al or Zn, was found to raise the deposit steeply, to several layers. All four functionals put every checked deposition from a halide, a carbonyl or RuO4 too far uphill, by about half of its enthalpy's mean size, so a lack of growth, or etching, may be false even where they agree. This model missed our pass mark against published processes (70% of each outcome right, and temperatures within 50 K, better than guessing their median and 75% in order). So did an earlier version, whose cases guided its changes. It ran at its own doses, on flat faces, and is fitted to no case, but wasn't built blind to any. Growth counted, self-limited or not, at any temperature that the paper tried, unless one foreign solid stayed favoured. The figures are rev-vdW-DF2's. Its new cases are too few for a pass. Of 6 processes that grew the metal, it grew it in 3, but all of those are just old cases with one more dose. In 6 that grew an oxide or a nitride, it grew no metal, but nothing else either. For 7 precursors, its temperatures of decomposition were a mean 219 K from the published ones (42% of the absolute temperature; +162 K with its sign), or 120 K (23%; +40 K) if their carbon can become graphite, against 85 K for guessing their median. Many of the published ones are only upper bounds, and one is disputed. On the old cases, which are no test of the changes, it grew the metal in 19 of the 24 that did (RPBE in 4, and rev-vdW-DF2 in 2 if every adsorbate crowds every other), and wrongly in 3 of the 11 that didn't. It was off by 78 K (16%; +58 K) in 18 lowest reported temperatures of growth, against 47 K for guessing, and by 267 K (50%; +255 K) in 8 of decomposition, or 126 K (24%; +37 K) with graphite, against 86 K. Temperatures outside 50 to 650 °C count as those ends, and without graphite 9 of the 15 precursors didn't decompose below 650 °C. Most of the processes that grew the metal burn the ligands of Ru, Rh or Ir, and none confirms the model's growth from a chloride, or of a silicide or an aluminide. The model also missed our pass mark on published processes for Co, Cu, Ni, Pt, W and four nitrides, with no silicide or aluminide among them. They were listed beforehand, but the model was then changed after runs on closely related cycles, and a few weren't calculated. In rev-vdW-DF2 it grew the metal in 13 of 15 that did (7 if every adsorbate crowds every other, and 4 in RPBE), though two of those were only a Cu precursor's own decomposition. The count stayed at 13 until more of nitrogen's steps were added, which made it 14, but that came after these results had been seen, so the gain is no test. It grew the metal in just 2 of 12 more that had been set aside as poorer tests. It grew a conducting nitride in 2 of 10 that did, and only from 450 °C. Of 28 that gave an oxide, another nitride or nothing, it wrongly grew the conductor in 11 (4 with that crowding), and nothing in 14. With O₂ or O₃ as the only co-reactant, all 12 processes of Co, Cu, Ni and W really gave oxides, but it gave the metal in 7. It was off by a mean 122 K (23% of the absolute temperature; +89 K with its sign) in 11 lowest reported temperatures of growth, most of all on the nitrides, against 79 K for guessing their median. In 11 temperatures of decomposition, many only bounds and none on Cu or Ni, it was off by 264 K (51%; +264 K), or 135 K (26%; +84 K) with graphite, against 66 K. Those figures count as 650 °C the 2 that didn't grow below that, and the 7 that didn't decompose (1 with graphite)."], "members": [{"member": "Co(0001)", "note": "No temperature can be given in RPBE. With no Hubbard U, rev-vdW-DF2 forms CoO from its elements with a static energy of -1.58 eV, 32% less in size than r²SCAN+rVV10's -2.33, so it may miss an oxide. As the precursor lands, a ligand already lets go of much of its hold on the metal, so its binding includes that, and its first barriers aren't those of the whole molecule. Whether a search finds such a form is partly chance, and can make similar precursors' binding differ by over 2 eV. The precursor's carbon has no sink in the model's main runs, so any that stays shuts the face, and limits the growth by assumption. A lack of deposition by the precursor alone, or a window's upper end, is therefore no sign that it's stable. In the other limit, if its carbon can also become graphite with no barrier, which may be too easy, the precursor alone first goes on depositing at 175 °C in rev-vdW-DF2. Only bare C atoms and chains become graphite, so any other fragments can jam the face, and delay that by over 100 K. Near or below the simulated amounts of C*, DFT's layers rebuild the face or react, so their saturation is unsure, and a real face may go on reacting.", "rev-vdW-DF2": 448.0, "r²SCAN+rVV10": 473.0, "optB88-vdW": 423.0}, {"member": "CoSi(100)", "note": "No temperature can be given in RPBE. The precursor's carbon has no sink in the model's main runs, so any that stays shuts the face, and limits the growth by assumption. A lack of deposition by the precursor alone, or a window's upper end, is therefore no sign that it's stable. In the other limit, if its carbon can also become graphite with no barrier, which may be too easy, the precursor alone first goes on depositing at 325 °C in rev-vdW-DF2. Only bare C atoms and chains become graphite, so any other fragments can jam the face, and delay that by over 100 K.", "rev-vdW-DF2": 598.0, "r²SCAN+rVV10": 923.0, "optB88-vdW": 923.0}, {"member": "CoSi₂(110)", "note": "No temperature can be given in rev-vdW-DF2, r²SCAN+rVV10, optB88-vdW and RPBE. The precursor's carbon has no sink in the model's main runs, so any that stays shuts the face, and limits the growth by assumption. A lack of deposition by the precursor alone, or a window's upper end, is therefore no sign that it's stable. In the other limit, if its carbon can also become graphite with no barrier, which may be too easy, the precursor alone still stops up to 650 °C in rev-vdW-DF2. Other residues, or fragments that don't reach bare C, can still shut the face, so that is no sign of stability either."}, {"member": "CoSi₂(111)", "note": "No temperature can be given in rev-vdW-DF2, r²SCAN+rVV10, optB88-vdW and RPBE. Any metal from the precursor by itself grows at this compound face's rates, though it would soon cover the face, so such growth may be false. The precursor's carbon has no sink in the model's main runs, so any that stays shuts the face, and limits the growth by assumption. A lack of deposition by the precursor alone, or a window's upper end, is therefore no sign that it's stable. In the other limit, if its carbon can also become graphite with no barrier, which may be too easy, the precursor alone still stops up to 650 °C in rev-vdW-DF2. Other residues, or fragments that don't reach bare C, can still shut the face, so that is no sign of stability either."}], "agreement": {"margin": 25.0, "all methods": {"on_each_member's_sign": {"agree": 2, "disagree": 0}, "on_each_pair's_order": {"agree": 1, "disagree": 0}}, "r²SCAN+rVV10 against rev-vdW-DF2": {"on_each_member's_sign": {"agree": 2, "disagree": 0}, "on_each_pair's_order": {"agree": 1, "disagree": 0}, "mean_difference": 175.0, "mean_absolute_difference_as_percent_of_the_mean_size": 33.5, "mean_absolute_difference_in_changes_between_members_as_percent_of_their_mean_size": 200.0}, "optB88-vdW against rev-vdW-DF2": {"on_each_member's_sign": {"agree": 2, "disagree": 0}, "on_each_pair's_order": {"agree": 1, "disagree": 0}, "mean_difference": 150.0, "mean_absolute_difference_as_percent_of_the_mean_size": 33.5, "mean_absolute_difference_in_changes_between_members_as_percent_of_their_mean_size": 233.3}}}, {"quantity": "the width of the film's window of self-limited growth up to 400 °C, in K (25 for each temperature in it)", "methods_and_checks": ["Our own mean-field simulations of thermal ALD on one face of the film, every 25 °C from 50 to 650 °C, with rate constants from plane-wave DFT: rev-vdW-DF2's structures and vibrations, and each functional's single points. Doses are 10 Pa of the precursor for 2 s and 100 Pa of each co-reactant for 10 s. optB88-vdW is close kin to rev-vdW-DF2, and RPBE has no dispersion, which can give a molecule a false barrier to landing. The model has only the film's own surface and buries free carbon only where a quantity says so, so it can miss the decomposition that ends a real window. It assumes that by-products never return, so that an uphill cycle can run, that a dose of Si or B limits itself, and that just one layer of a compound film can react in a cycle, and mixes freely. It also assumes that H and a co-reactant's own species don't crowd the precursor's, though in DFT's layers they do. Many windows rest on that, so a note gives rev-vdW-DF2's value with shared crowding where it differs. Each cycle has its own list of steps, whose choice can change a carbon-bearing precursor's growth hundreds of times, and decide whether there is any. A full layer can jam, since a step's products need their whole size in it, which can give a false lack of growth. Growth can be very sensitive to those sizes: making one residue 7% smaller cut one cycle's a hundredfold, and giving fragments that differ only in H their own sizes, in place of one, moved some onsets by over 200 K, in several functionals alike. Growth counts as the film's where it's near its composition, the precursor doesn't go on depositing with its residues, and no one foreign solid stays favoured, with over one atom a nm² of its foreign elements on the face, through all the doses (in unlimited growth, the precursor's) of the last cycle, or of most of the last ones where they swing. One usually is after some dose, so a real film may be impure. Growth doesn't count as self-limited where a longer dose of the precursor, or of a co-reactant with Al or Zn, was found to raise the deposit steeply, to several layers. All four functionals put every checked deposition from a halide, a carbonyl or RuO4 too far uphill, by about half of its enthalpy's mean size, so a lack of growth, or etching, may be false even where they agree. This model missed our pass mark against published processes (70% of each outcome right, and temperatures within 50 K, better than guessing their median and 75% in order). So did an earlier version, whose cases guided its changes. It ran at its own doses, on flat faces, and is fitted to no case, but wasn't built blind to any. Growth counted, self-limited or not, at any temperature that the paper tried, unless one foreign solid stayed favoured. The figures are rev-vdW-DF2's. Its new cases are too few for a pass. Of 6 processes that grew the metal, it grew it in 3, but all of those are just old cases with one more dose. In 6 that grew an oxide or a nitride, it grew no metal, but nothing else either. For 7 precursors, its temperatures of decomposition were a mean 219 K from the published ones (42% of the absolute temperature; +162 K with its sign), or 120 K (23%; +40 K) if their carbon can become graphite, against 85 K for guessing their median. Many of the published ones are only upper bounds, and one is disputed. On the old cases, which are no test of the changes, it grew the metal in 19 of the 24 that did (RPBE in 4, and rev-vdW-DF2 in 2 if every adsorbate crowds every other), and wrongly in 3 of the 11 that didn't. It was off by 78 K (16%; +58 K) in 18 lowest reported temperatures of growth, against 47 K for guessing, and by 267 K (50%; +255 K) in 8 of decomposition, or 126 K (24%; +37 K) with graphite, against 86 K. Temperatures outside 50 to 650 °C count as those ends, and without graphite 9 of the 15 precursors didn't decompose below 650 °C. Most of the processes that grew the metal burn the ligands of Ru, Rh or Ir, and none confirms the model's growth from a chloride, or of a silicide or an aluminide. The model also missed our pass mark on published processes for Co, Cu, Ni, Pt, W and four nitrides, with no silicide or aluminide among them. They were listed beforehand, but the model was then changed after runs on closely related cycles, and a few weren't calculated. In rev-vdW-DF2 it grew the metal in 13 of 15 that did (7 if every adsorbate crowds every other, and 4 in RPBE), though two of those were only a Cu precursor's own decomposition. The count stayed at 13 until more of nitrogen's steps were added, which made it 14, but that came after these results had been seen, so the gain is no test. It grew the metal in just 2 of 12 more that had been set aside as poorer tests. It grew a conducting nitride in 2 of 10 that did, and only from 450 °C. Of 28 that gave an oxide, another nitride or nothing, it wrongly grew the conductor in 11 (4 with that crowding), and nothing in 14. With O₂ or O₃ as the only co-reactant, all 12 processes of Co, Cu, Ni and W really gave oxides, but it gave the metal in 7. It was off by a mean 122 K (23% of the absolute temperature; +89 K with its sign) in 11 lowest reported temperatures of growth, most of all on the nitrides, against 79 K for guessing their median. In 11 temperatures of decomposition, many only bounds and none on Cu or Ni, it was off by 264 K (51%; +264 K), or 135 K (26%; +84 K) with graphite, against 66 K. Those figures count as 650 °C the 2 that didn't grow below that, and the 7 that didn't decompose (1 with graphite)."], "members": [{"member": "Co(0001)", "note": "With no Hubbard U, rev-vdW-DF2 forms CoO from its elements with a static energy of -1.58 eV, 32% less in size than r²SCAN+rVV10's -2.33, so it may miss an oxide. As the precursor lands, a ligand already lets go of much of its hold on the metal, so its binding includes that, and its first barriers aren't those of the whole molecule. Whether a search finds such a form is partly chance, and can make similar precursors' binding differ by over 2 eV. The precursor's carbon has no sink in the model's main runs, so any that stays shuts the face, and limits the growth by assumption. A lack of deposition by the precursor alone, or a window's upper end, is therefore no sign that it's stable. In the other limit, if its carbon can also become graphite with no barrier, which may be too easy, the precursor alone first goes on depositing at 175 °C in rev-vdW-DF2. Only bare C atoms and chains become graphite, so any other fragments can jam the face, and delay that by over 100 K. Near or below the simulated amounts of C*, DFT's layers rebuild the face or react, so their saturation is unsure, and a real face may go on reacting.", "rev-vdW-DF2": 0.0, "r²SCAN+rVV10": 0.0, "optB88-vdW": 0.0, "RPBE": 0.0}, {"member": "CoSi(100)", "note": "The precursor's carbon has no sink in the model's main runs, so any that stays shuts the face, and limits the growth by assumption. A lack of deposition by the precursor alone, or a window's upper end, is therefore no sign that it's stable. In the other limit, if its carbon can also become graphite with no barrier, which may be too easy, the precursor alone first goes on depositing at 325 °C in rev-vdW-DF2. Only bare C atoms and chains become graphite, so any other fragments can jam the face, and delay that by over 100 K.", "rev-vdW-DF2": 0.0, "r²SCAN+rVV10": 0.0, "optB88-vdW": 0.0, "RPBE": 0.0}, {"member": "CoSi₂(110)", "note": "The precursor's carbon has no sink in the model's main runs, so any that stays shuts the face, and limits the growth by assumption. A lack of deposition by the precursor alone, or a window's upper end, is therefore no sign that it's stable. In the other limit, if its carbon can also become graphite with no barrier, which may be too easy, the precursor alone still stops up to 650 °C in rev-vdW-DF2. Other residues, or fragments that don't reach bare C, can still shut the face, so that is no sign of stability either.", "rev-vdW-DF2": 0.0, "r²SCAN+rVV10": 0.0, "optB88-vdW": 0.0, "RPBE": 0.0}, {"member": "CoSi₂(111)", "note": "Any metal from the precursor by itself grows at this compound face's rates, though it would soon cover the face, so such growth may be false. The precursor's carbon has no sink in the model's main runs, so any that stays shuts the face, and limits the growth by assumption. A lack of deposition by the precursor alone, or a window's upper end, is therefore no sign that it's stable. In the other limit, if its carbon can also become graphite with no barrier, which may be too easy, the precursor alone still stops up to 650 °C in rev-vdW-DF2. Other residues, or fragments that don't reach bare C, can still shut the face, so that is no sign of stability either.", "rev-vdW-DF2": 0.0, "r²SCAN+rVV10": 0.0, "optB88-vdW": 0.0, "RPBE": 0.0}], "agreement": {"margin": 25.0, "all methods but RPBE": {"on_each_member's_sign": {"agree": 0, "disagree": 0, "too_close_to_tell": 4}, "on_each_pair's_order": {"agree": 0, "disagree": 0, "too_close_to_tell": 6}}, "all methods": {"on_each_member's_sign": {"agree": 0, "disagree": 0, "too_close_to_tell": 4}, "on_each_pair's_order": {"agree": 0, "disagree": 0, "too_close_to_tell": 6}}, "r²SCAN+rVV10 against rev-vdW-DF2": {"on_each_member's_sign": {"agree": 0, "disagree": 0, "too_close_to_tell": 4}, "on_each_pair's_order": {"agree": 0, "disagree": 0, "too_close_to_tell": 6}, "mean_difference": 0.0, "mean_absolute_difference_as_percent_of_the_mean_size": null, "mean_absolute_difference_in_changes_between_members_as_percent_of_their_mean_size": null}, "optB88-vdW against rev-vdW-DF2": {"on_each_member's_sign": {"agree": 0, "disagree": 0, "too_close_to_tell": 4}, "on_each_pair's_order": {"agree": 0, "disagree": 0, "too_close_to_tell": 6}, "mean_difference": 0.0, "mean_absolute_difference_as_percent_of_the_mean_size": null, "mean_absolute_difference_in_changes_between_members_as_percent_of_their_mean_size": null}, "RPBE against rev-vdW-DF2": {"on_each_member's_sign": {"agree": 0, "disagree": 0, "too_close_to_tell": 4}, "on_each_pair's_order": {"agree": 0, "disagree": 0, "too_close_to_tell": 6}, "mean_difference": 0.0, "mean_absolute_difference_as_percent_of_the_mean_size": null, "mean_absolute_difference_in_changes_between_members_as_percent_of_their_mean_size": null}}}]}